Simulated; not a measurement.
{"material": "P-4m2 Si₃Ge(112) [diamond structure (110)] on Fd-3m CoAl₂O₄(110)", "family": "junctions of semiconductors and insulators", "design": {"substrate": "CoAl2O4", "film": "Si3Ge", "fit": 1}, "method": "One abrupt interface between two stoichiometric slabs in vacuum, at 0 K, with the film strained to the substrate. Indices are on the axes of each space group's standard setting. Each crystal was relaxed beforehand in r²SCAN+rVV10 in VASP. The learned potential PET-MAD ranked its faces and endings, and with D3 chose the arrangement, and but for magnetic metals and some other magnets set the film's thinning and inner displacements and each slab's far face, which DFT holds as they are. r²SCAN+rVV10 in our DFT code (PAW, 480 eV, dipole correction) relaxed up to 6 Å on each side of the interface, and the same atoms of each slab alone, for up to three pairs of endings. The values are those of the pair with the highest work of separation less the cost of its two cuts, which is the potential's less what the bare slabs gain in DFT. Band edges are those of the unstrained bulk crystals in HSE06, plus any spin–orbit shift from r²SCAN in VASP, lined up by the atoms' potentials in each slab's middle, and followed to the interface along any field there.", "check_against_measurements": {"summary": "The valence offsets were compared with published measurements on 103 pairs, whatever face was measured, and the conduction offsets on 40, many of them derived from measured gaps. They were 0.91 and 0.93 eV off (root mean square). Half of the valence offsets were within 0.38 eV, but 19 missed by over 1 eV, and the worst by 3.9 eV. Sorted afterwards, those with a face that is said to be made neutral by a partly filled plane, or with a warning of a field, did no better than predicting no change, and those with a gap of over 6 eV were about 1.2 eV off. The work and the dipole are unchecked. About a fifth of the library was added after this comparison: most of its magnets, ordered alloys and semimetals, every crystal of over 24 atoms, and those with Pr, Nd or a noble gas.", "properties": {"valence offset": {"bar": "missed, with a mean error in a change of 0.92 eV, against a bar of 0.35 and 1.76 for predicting no change", "least_change_taken_as_resolved": "0.95 eV"}, "conduction offset": {"bar": "missed, with a mean error in a change of 0.70 eV, against a bar of 0.35 and 1.42 for predicting no change", "least_change_taken_as_resolved": "0.95 eV"}}}, "known_limit": "Our DFT code often warns that a k-mesh, which is shifted off Γ, lacks the crystal's symmetry. For 107 bulk crystals with that warning, the HSE06 gaps were within 0.1 eV of VASP's. Its effect on the slabs is untested.", "warnings": ["HSE06 can miss a magnet's gap by over 1 eV. It makes those of iron(III)'s and chromium(III)'s oxides too wide, and those of manganese(II)'s compounds too narrow.", "Si₃Ge is a small ordered cell, which stands for a crystal whose mixed atoms are usually disordered. Its gap and band edges may differ from a random one's by a few tenths of an eV.", "Nothing tests how far the two crystals would react in time, or whether this interface could be grown. Other faces, endings or oxygen contents can give very different values."], "caution": "Some of these results are doubtful; see the notes after them.", "substrate": {"formula": "CoAl2O4", "space_group": "Fd-3m", "lattice_lengths_A": [8.068, 8.068, 8.068], "face": "(110)", "cells_in_the_ending": 1, "outer_planes_before_relaxing": "AlO, O at 0.3 Å, Co₂Al₂O₄ at 1.6 Å, Al₂O₂ at 2.9 Å (the cut goes through a plane of Al₂O₂, and leaves it partly filled, with AlO)", "on_the_relaxed_bare_face": "each element's outermost atom lies at a depth of 0.0 Å for O, 0.5 Å for Al and 1.4 Å for Co", "space_group_note": "The group is that without the spins. The cell was relaxed in a magnetic order of lower symmetry.", "hse06_gap_eV": 5.09, "r2scan_rvv10_gap_without_spin_orbit_coupling_eV": 2.26, "spin_orbit_coupling_included": false, "bare_ionisation_energy_eV": 7.23, "bare_electron_affinity_eV": 2.14}, "film": {"formula": "Si3Ge", "space_group": "P-4m2", "lattice_lengths_A": [3.868, 3.868, 5.496], "face": "(112)", "cells_in_the_ending": 1, "outer_planes_before_relaxing": "Si₃Ge, Si₃Ge at 2.0 Å", "on_the_relaxed_bare_face": "each element's outermost atom lies at a depth of 0.0 Å for Ge and 0.2 Å for Si", "note": "The lattice lengths are the unstrained crystal's, and the bare levels the strained film's.", "hse06_gap_eV": 0.82, "r2scan_rvv10_gap_without_spin_orbit_coupling_eV": 0.47, "spin_orbit_coupling_included": true, "bare_ionisation_energy_eV": 5.47, "bare_electron_affinity_eV": 4.65}, "fit": "1 cell of Si₃Ge(112) on 1 of CoAl₂O₄(110), with [1-10] along [1-10], in 46.0 Å² and 150 atoms; the film is strained by +4.3% and +4.0% in the plane and −1.9% along its normal", "values": {"valence_offset_eV": 2.44, "conduction_offset_eV": -1.82, "work_of_separation_J_per_m2": 1.61, "shortest_distance_across_A": 1.74, "interface_dipole_eV": 0.69, "alignment": "straddling (type I), with the lower conduction edge in Si₃Ge and the higher valence edge in Si₃Ge"}, "standard_errors": {}, "definitions": {"valence_offset_eV": "The film's valence edge less the substrate's.", "conduction_offset_eV": "The film's conduction edge less the substrate's.", "work_of_separation_J_per_m2": "The energy to part the interface into two relaxed slabs, with the film still strained.", "shortest_distance_across_A": "The shortest distance between an atom of the substrate and one of the film.", "interface_dipole_eV": "How far joining raises the film's levels against the substrate's, from where a common vacuum level puts them."}, "search": ["the learned potential PET-MAD, with D3's dispersion, relaxed 32 placings, and has a work of separation of 1.60 J/m² for this one", "CoAl₂O₄ ends, before relaxing and in one cell of its face, in AlO, O at 0.3 Å, Co₂Al₂O₄ at 1.6 Å, Al₂O₂ at 2.9 Å (the cut goes through a plane of Al₂O₂, and leaves it partly filled, with AlO)", "Si₃Ge ends, before relaxing and in one cell of its face, in Si₃Ge, Si₃Ge at 2.0 Å", "Si₃Ge's indices are on its ordered cell's axes, and its (112) is the (110) face of its parent diamond structure", "the far face of Si₃Ge, away from the interface, is capped with hydrogen, which the count of atoms includes", "the potential has no spin, and was given Zn in place of Co"], "other_endings": [], "bonding": "shortest distance across 1.74 Å (Si–O, the film's atom first); contacts within 1.17 times their covalent radii and 0.7 Å of both atoms' shortest: Si–O 4.3 per nm² at 1.74–1.82 Å, Si–Co 2.2 per nm² at 2.58 Å", "magnetism": ["bulk CoAl₂O₄ is antiferromagnetic, with 2.6 µB on Co, which came lowest from 2 collinear starts in VASP's r²SCAN before it was relaxed, by 16 meV for each magnetic atom; longer and non-collinear orders weren't tried, and the real crystal's may differ", "in our DFT code's spheres, which differ from VASP's, its magnetic atoms nearest the interface have 2.4 µB on Co, against 2.4 µB on Co at the bare face; inside the slab they have 2.4 µB on Co", "CoAl₂O₄'s cells are counted as magnetic ones, and its slab's moments needn't cancel", "with spins started as in the bulk, the joined cell has 0.0 µB, and its parts 0.0"], "moments_of_the_structures_atoms_bohr_magnetons": [0.05, 0.0, -0.01, 2.41, -2.33, 0.0, 0.0, -0.06, 0.06, 0.06, -0.06, -0.05, 0.05, 0.0, -0.0, 0.04, -0.06, 2.42, -2.4, -0.0, -0.0, -0.06, 0.06, 0.06, -0.06, -0.06, 0.06, 0.0, -0.0, 0.06, -0.06, 2.42, -2.42, 0.0, 0.0, -0.06, 0.06, 0.06, -0.06, -0.06, 0.06, -0.0, -0.0, 0.06, -0.06, 2.42, -2.42, 0.0, 0.0, -0.06, 0.06, 0.06, -0.06, -0.06, 0.06, -0.0, -0.0, 0.06, -0.06, 2.42, -2.42, 0.0, 0.0, -0.06, 0.06, 0.06, -0.06, -0.06, 0.06, -0.0, 0.0, 0.06, -0.06, 2.42, -2.41, -0.0, -0.0, -0.06, 0.06, 0.06, -0.06, -0.03, 0.05, -0.0, 0.0, 0.05, -0.05, 2.38, -2.38, 0.0, 0.0, -0.06, 0.07, 0.07, -0.06, -0.0, 0.0, 0.03, -0.0, -0.0, -0.0, -0.0, -0.0, -0.0, -0.0, -0.0, -0.0, -0.0, -0.0, -0.0, -0.0, -0.0, -0.0, -0.0, -0.0, -0.0, -0.0, -0.0, 0.0, -0.0, -0.0, -0.0, -0.0, -0.0, -0.0, -0.0, -0.0, -0.0, -0.0, -0.0, -0.0, -0.0, -0.0, -0.0, -0.0, -0.0, -0.0, -0.0, -0.01, -0.0, -0.0, -0.0, -0.0, -0.0, -0.01, -0.0, -0.0, -0.0, -0.0, -0.0], "structure": {"cell_A": [[5.705, 0.0, 0.0], [0.0, 8.068, 0.0], [0.0, 0.0, 57.6]], "symbols": "O Al O Co Co Al Al O O O O O O Al Al O O Co Co Al Al O O O O O O Al Al O O Co Co Al Al O O O O O O Al Al O O Co Co Al Al O O O O O O Al Al O O Co Co Al Al O O O O O O Al Al O O Co Co Al Al O O O O O O Al Al O O Co Co Al Al O O O O O Al O Si Ge Si Si Si Ge Si Si Si Ge Si Si Si Ge Si Si Si Ge Si Si Si Ge Si Si Si Ge Si Si Si Ge Si Si Si Ge Si Si Si Ge Si Si Si Ge Si Si Si Ge Si Si H H H H", "substrate_atoms": 98, "positions_from_the_learned_potential_A": [[2.86, 3.46, 6.95], [2.85, 5.05, 7.48], [2.85, 6.87, 7.43], [2.85, 2.07, 8.26], [5.7, 4.15, 8.84], [1.57, 7.18, 8.77], [4.14, 7.18, 8.78], [4.18, 5.24, 8.71], [4.33, 0.87, 8.7], [1.37, 0.87, 8.7], [1.53, 5.24, 8.71], [2.85, 6.91, 10.05], [0.0, 7.14, 9.76], [0.0, 1.06, 9.9], [2.85, 5.02, 10.17], [2.85, 3.17, 10.21], [5.7, 2.91, 10.21], [0.0, 6.1, 11.48], [2.85, 0.09, 11.56], [4.26, 2.99, 11.48], [1.44, 2.99, 11.48], [1.24, 1.12, 11.49], [1.56, 4.93, 11.52], [4.14, 4.93, 11.52], [4.46, 1.12, 11.49], [0.0, 2.91, 12.75], [2.85, 3.14, 12.75], [2.85, 5.04, 12.91], [0.0, 1.01, 12.91], [0.0, 7.18, 13.08], [2.85, 6.94, 13.08], [2.85, 2.02, 14.34], [0.0, 4.03, 14.34], [1.43, 7.06, 14.34], [4.28, 7.06, 14.34], [4.12, 5.16, 14.34], [4.44, 0.89, 14.34], [1.26, 0.89, 14.34], [1.59, 5.16, 14.34], [2.85, 6.94, 15.6], [0.0, 7.18, 15.6], [0.0, 1.01, 15.77], [2.85, 5.04, 15.77], [2.85, 3.14, 15.93], [0.0, 2.91, 15.93], [0.0, 6.05, 17.19], [2.85, 8.07, 17.19], [4.28, 3.03, 17.19], [1.43, 3.03, 17.19], [1.26, 1.12, 17.19], [1.59, 4.93, 17.19], [4.12, 4.93, 17.19], [4.44, 1.12, 17.19], [0.0, 2.91, 18.46], [2.85, 3.14, 18.46], [2.85, 5.04, 18.62], [0.0, 1.01, 18.62], [0.0, 7.18, 18.78], [2.85, 6.94, 18.78], [2.85, 2.02, 20.05], [0.0, 4.03, 20.05], [1.43, 7.06, 20.05], [4.28, 7.06, 20.05], [4.12, 5.16, 20.05], [4.44, 0.89, 20.05], [1.26, 0.89, 20.05], [1.59, 5.16, 20.05], [2.85, 6.94, 21.31], [0.0, 7.18, 21.31], [0.0, 1.01, 21.47], [2.85, 5.04, 21.47], [2.85, 3.14, 21.63], [0.0, 2.91, 21.63], [0.0, 6.03, 22.84], [2.86, 0.1, 22.79], [4.29, 3.02, 22.9], [1.42, 3.02, 22.9], [1.25, 1.14, 22.92], [1.57, 4.92, 22.88], [4.13, 4.92, 22.86], [4.46, 1.14, 22.91], [0.01, 2.95, 24.28], [2.85, 3.15, 24.17], [2.85, 5.01, 24.21], [0.01, 1.07, 24.43], [0.03, 7.08, 24.53], [2.84, 6.91, 24.33], [2.84, 1.94, 25.72], [0.03, 4.01, 26.02], [1.52, 7.11, 25.55], [4.21, 7.09, 25.48], [4.15, 5.19, 25.57], [4.34, 0.78, 25.59], [1.34, 0.78, 25.68], [1.61, 5.23, 25.73], [3.0, 6.86, 27.03], [2.96, 4.94, 26.91], [2.86, 3.2, 27.25], [0.94, 4.88, 49.36], [2.23, 2.83, 49.34], [2.23, 6.89, 49.33], [0.88, 0.8, 49.33], [3.75, 6.9, 47.51], [5.11, 4.85, 47.51], [5.11, 0.83, 47.49], [3.73, 2.81, 47.48], [0.87, 0.84, 45.62], [2.26, 6.86, 45.61], [2.27, 2.84, 45.6], [0.87, 4.82, 45.59], [3.72, 2.87, 43.71], [5.1, 0.81, 43.7], [5.13, 4.85, 43.7], [3.73, 6.83, 43.7], [0.87, 4.88, 41.81], [2.25, 2.82, 41.8], [2.28, 6.85, 41.8], [0.87, 0.77, 41.79], [3.72, 6.88, 39.91], [5.1, 4.83, 39.9], [5.13, 0.79, 39.9], [3.73, 2.77, 39.89], [0.87, 0.82, 38.01], [2.25, 6.84, 38.0], [2.28, 2.8, 38.0], [0.87, 4.78, 37.99], [3.72, 2.83, 36.11], [5.1, 0.78, 36.1], [5.13, 4.81, 36.1], [3.73, 6.79, 36.09], [0.87, 4.84, 34.2], [2.25, 2.78, 34.2], [2.28, 6.82, 34.2], [0.87, 0.73, 34.19], [3.72, 6.85, 32.3], [5.11, 4.81, 32.28], [5.12, 0.77, 32.31], [3.73, 2.76, 32.29], [0.84, 0.81, 30.4], [2.24, 6.85, 30.39], [2.24, 2.77, 30.45], [0.91, 4.78, 30.37], [3.77, 2.81, 28.66], [5.22, 0.84, 28.37], [5.21, 4.71, 28.47], [3.87, 6.9, 28.59], [0.15, 4.89, 50.63], [3.04, 2.81, 50.65], [3.0, 6.92, 50.61], [0.11, 0.8, 50.61]], "relaxed_positions_A": [[2.86, 3.46, 6.95], [2.85, 5.05, 7.48], [2.85, 6.87, 7.43], [2.85, 2.07, 8.26], [5.7, 4.15, 8.84], [1.57, 7.18, 8.77], [4.14, 7.18, 8.78], [4.18, 5.24, 8.71], [4.33, 0.87, 8.7], [1.37, 0.87, 8.7], [1.53, 5.24, 8.71], [2.85, 6.91, 10.05], [0.0, 7.14, 9.76], [0.0, 1.06, 9.9], [2.85, 5.02, 10.17], [2.85, 3.17, 10.21], [5.7, 2.91, 10.21], [0.0, 6.1, 11.48], [2.85, 0.09, 11.56], [4.26, 2.99, 11.48], [1.44, 2.99, 11.48], [1.24, 1.12, 11.49], [1.56, 4.93, 11.52], [4.14, 4.93, 11.52], [4.46, 1.12, 11.49], [0.0, 2.91, 12.75], [2.85, 3.14, 12.75], [2.85, 5.04, 12.91], [0.0, 1.01, 12.91], [0.0, 7.18, 13.08], [2.85, 6.94, 13.08], [2.85, 2.02, 14.34], [0.0, 4.03, 14.34], [1.43, 7.06, 14.34], [4.28, 7.06, 14.34], [4.12, 5.16, 14.34], [4.44, 0.89, 14.34], [1.26, 0.89, 14.34], [1.59, 5.16, 14.34], [2.85, 6.94, 15.6], [0.0, 7.18, 15.6], [0.0, 1.01, 15.77], [2.85, 5.04, 15.77], [2.85, 3.14, 15.93], [0.0, 2.91, 15.93], [0.0, 6.05, 17.19], [2.85, 8.07, 17.19], [4.28, 3.03, 17.19], [1.43, 3.03, 17.19], [1.26, 1.12, 17.19], [1.59, 4.93, 17.19], [4.12, 4.93, 17.19], [4.44, 1.12, 17.19], [0.0, 2.91, 18.46], [2.85, 3.14, 18.46], [2.85, 5.04, 18.62], [0.0, 1.01, 18.62], [0.0, 7.18, 18.78], [2.85, 6.94, 18.78], [2.85, 2.02, 20.05], [0.0, 4.03, 20.05], [1.43, 7.06, 20.05], [4.28, 7.06, 20.05], [4.12, 5.16, 20.05], [4.44, 0.89, 20.05], [1.26, 0.89, 20.05], [1.59, 5.16, 20.05], [2.85, 6.94, 21.31], [0.0, 7.18, 21.31], [0.0, 1.01, 21.47], [2.85, 5.04, 21.47], [2.85, 3.14, 21.63], [0.0, 2.91, 21.63], [-0.0, 6.04, 22.88], [2.86, 0.08, 22.84], [4.29, 3.02, 22.91], [1.42, 3.01, 22.91], [1.24, 1.13, 22.9], [1.58, 4.92, 22.87], [4.12, 4.92, 22.85], [4.47, 1.14, 22.89], [0.01, 2.96, 24.25], [2.85, 3.14, 24.16], [2.85, 5.0, 24.22], [0.01, 1.08, 24.43], [0.03, 7.09, 24.55], [2.84, 6.89, 24.36], [2.83, 1.97, 25.78], [0.03, 4.06, 26.03], [1.52, 7.11, 25.59], [4.22, 7.1, 25.52], [4.15, 5.18, 25.58], [4.32, 0.8, 25.55], [1.36, 0.79, 25.63], [1.61, 5.21, 25.74], [2.99, 6.85, 27.05], [2.97, 4.95, 26.93], [2.85, 3.23, 27.3], [0.93, 4.89, 49.39], [2.22, 2.83, 49.37], [2.22, 6.9, 49.36], [0.87, 0.81, 49.36], [3.74, 6.9, 47.54], [5.1, 4.85, 47.54], [5.1, 0.83, 47.52], [3.72, 2.82, 47.51], [0.86, 0.85, 45.65], [2.25, 6.87, 45.64], [2.26, 2.84, 45.63], [0.86, 4.82, 45.62], [3.71, 2.87, 43.74], [5.09, 0.82, 43.73], [5.12, 4.85, 43.74], [3.72, 6.83, 43.73], [0.86, 4.88, 41.84], [2.24, 2.82, 41.83], [2.27, 6.86, 41.83], [0.86, 0.77, 41.83], [3.71, 6.89, 39.94], [5.09, 4.83, 39.93], [5.12, 0.8, 39.93], [3.72, 2.78, 39.92], [0.86, 0.83, 38.04], [2.24, 6.84, 38.03], [2.27, 2.8, 38.03], [0.86, 4.78, 38.02], [3.71, 2.83, 36.14], [5.09, 0.78, 36.13], [5.12, 4.81, 36.13], [3.72, 6.79, 36.12], [0.86, 4.84, 34.24], [2.24, 2.79, 34.23], [2.27, 6.82, 34.23], [0.86, 0.73, 34.22], [3.71, 6.85, 32.32], [5.09, 4.81, 32.31], [5.12, 0.76, 32.32], [3.72, 2.76, 32.32], [0.82, 0.8, 30.41], [2.22, 6.84, 30.39], [2.24, 2.76, 30.46], [0.89, 4.78, 30.42], [3.79, 2.78, 28.69], [5.3, 0.81, 28.32], [5.24, 4.71, 28.47], [3.87, 6.93, 28.64], [0.14, 4.89, 50.66], [3.03, 2.81, 50.68], [2.99, 6.92, 50.64], [0.1, 0.8, 50.64]], "largest_force_eV_per_A": 0.055}, "notes_on_the_results": {"warnings": ["Alone, the slab of CoAl₂O₄ has states deep in its gap, as a face that isn't fully reconstructed does. Its bare levels, the dipole and the work may therefore be far from a real surface's, and so may the line-up where the crystals hardly bond."]}, "run_times": ["structure search with the learned potential PET-MAD and D3 (150 atoms): 674 s on 16 vCPUs (AMD EPYC).", "r²SCAN+rVV10 potentials and edges of a bulk crystal in our DFT code, 2 runs (4 to 14 atoms): 4 to 10 s each on 16 vCPUs (AMD EPYC).", "HSE06 band edges of a bulk crystal in our DFT code, 2 runs (4 to 14 atoms): 7 to 35 s each on 16 vCPUs (AMD EPYC).", "r²SCAN+rVV10 relaxation of a slab in our DFT code, 3 runs (52 to 150 atoms): 138 to 846 s each on 16 vCPUs (AMD EPYC).", "r²SCAN+rVV10 single point of a slab in our DFT code, 3 runs (52 to 150 atoms): 30 to 572 s each on 16 vCPUs (AMD EPYC)."]}